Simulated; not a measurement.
{"film": "amorphous Ga–Zn oxide (Ga:Zn = 1:5)", "defect": "one F in place of an O", "series": "F atoms in place of O in amorphous Ga–Zn oxide (Ga:Zn = 1:5), from site to site", "method": "Plane-wave PAW DFT in our DFT code, at the one k-point (¼, ¼, ¼) and at the film's own fixed lattice. r²SCAN found the structures, with the middle of a smooth cutoff at 330 eV in the searches and then at 540 eV. HSE06, DD-PBE0 and HISS are single points at those structures, at 510 eV. DD-PBE0 has 1/ε∞ = 0.288 of exact exchange, by the film's calculated ε∞, and HISS is a double range-separated hybrid. An even number of electrons was relaxed without spin, and then tested for a lower magnetic state in r²SCAN, but not in the hybrids. \"HSE06, relaxed\" is no single point, but has each structure converged again in HSE06. At each charge DFT relaxed starting structures about the site. Where a first round of those gave a form of the wanted sort, with an even number of electrons, a learned potential proposed more. The lowest form of that sort was taken, which needn't be the lowest in the cell. Where hops were searched, it then settled, step by step, into any lower minimum that it reaches with its charge kept, either over less than 0.2 eV or, if that minimum is no hop away, by a way no higher than its lowest hop. The film wasn't annealed about it. At +1 it's the ion F⁻ at the chosen O's site, or within 2.5 Å of it. At −1, r²SCAN searched for a form that traps two further electrons on metals, of which one lies within 4.2 Å of that site or of the ion. Where there is none, or the level (+1/−1) lies over the conduction edge, it's a shallow donor as far as this search shows, and any such trap is at most metastable. Its starts had the ion at or beside its site, so that form and level are for an ion that has had no time to diffuse away. Parting into a neutral vacancy and a distant ion is often lower, and is estimated apart, where both were calculated. That adds the vacancy's formation energy to that of the added ion that is its cell's lowest in r²SCAN, with no interaction or barrier. Charge 0 wasn't searched, since all three traps of one electron that we tested gave it to the band in a larger cell. A hop moves the defect by over 1.5 Å, or changes which anions are bonded to each other. It keeps its charge all the way, and in r²SCAN has a barrier back of at least 0.15 eV. Ways on which the charge leaves for a band weren't aimed at, and don't count. A move of under 2.5 Å counts only if the ion both loses a metal and gains one. Changing places with an O was hardly searched. A hop may only cross the void that it's in, and leaving that can take several times as much, so the lowest doesn't show how mobile it is. Its hops were aimed at places between the film's atoms. Most leave its own site vacant, though an O may move in. Those by way of a second vacancy, which may be far lower, weren't searched. A hop's barrier is r²SCAN's highest saddle over the start, with no zero-point energy or correction for images. Where it has several, those within 0.1 eV of that one were tested too, and some lower ones, as where its prefactor is large. Its rate adds the waiting time over any of them that lengthens the wait by a quarter or more in some method. An untested one may still be the slowest. A rate is along that one way, and counts no time in any minimum but the start. A hop's end may fall further. A single hop may be undone, so these aren't the activation energies of diffusion. Climbing-image nudged elastic bands (NEBs) ran towards the likeliest neighbouring minima. A saddle was sought at each hump, and any that converged was relaxed down both sides, until saddles, or NEBs with no hump, joined the two ends, or a few rounds had run. The lowest hops found are given, with each sort of end in turn. Rates are from harmonic transition-state theory with quantum modes and no thermal expansion, times Skodje and Truhlar's tunnelling factor for a parabolic barrier. A prefactor is one saddle's rate divided by exp(−barrier/kT), so it includes the zero-point energy, which the barrier leaves out. Every method's rate has r²SCAN's prefactor, in which any other mode within 15 cm⁻¹ of zero counts as 15. The modes are the whole cell's, at the lower cutoff. Structures and charges are r²SCAN's. A way that was still unjoined after a few rounds of NEBs was dropped, unless those put it under every joined hop, in which case more were run. In, Ga and Zn count as bonded to O, F or N within 2.65, 2.35 and 2.5 Å, and to Cl within 0.35 more. Two anions are bonded within 2.1 Å, or 2.3 with Cl. A metal's count of O leaves out an added O₂. Its bond to O is broken or made if it passes that length by 0.15 Å on both sides.", "film's_making": "The film is modelled by 7 cubic, periodic and stoichiometric cells of 150 atoms, with no surface and no hydrogen of their own. A learned potential cooled each from a melt, at 30 K/ps from 1,900 to 700 K, at no pressure. Most compositions were cooled more slowly, but those like this one then tend to crystallise. 1 more of this film's cells was dropped for beginning to crystallise. r²SCAN relaxed the cells to zero pressure, though a cube keeps a shear stress of about 1 GPa, and aged them: it put a vacancy (neutral, and +2) or a proton at each O, or a hydride beside each metal atom, relaxed, undid that and relaxed again, and kept any form that was over 0.04 eV lower with no O–O or metal–metal bond. A wider search can still find lower ones. A sputtered or ALD film isn't made so, and its structure may differ.", "known_errors": "At 14 sites of seven such defects in two compositions, r²SCAN's search was repeated with about twice the starts and paths. Two, of F and Cl in an O's place, found lower starts and hadn't ended. Of the others' 14 lowest barriers, eight stayed within 0.05 eV, and six fell, by 3 to 23%, so a lower hop is often missed. Converged again in cells four times as large, in r²SCAN at the lower cutoff, 13 barriers moved by 0.06 eV (root mean square; 4% of their mean), and one of them by about 20%. Another, which moves 26 atoms, didn't converge there. At the same structures, 94 r²SCAN barriers, none of them O₂'s, differed in VASP by 0.05 eV (root mean square; 4% of their mean), and the oxide ion's by 9%. Against the RPA at the same structures, 131 barriers of F, Cl, N₂ and the oxide ion differed by 8% in r²SCAN, 4% in HSE06, 5% in DD-PBE0 and 14% in HISS (root mean squares, over their mean of 1.3 eV). These defects' prefactors weren't tested, and nor was the harmonic approximation.", "lab_check": "We know of no measured barrier or rate that is surely this defect's, so these values are unchecked.", "cell": {"atoms": "Ga12 Zn60 O78", "side_Å": 12.43, "film's_density_g/cm³": 5.27}, "site": "cell 1, site 76 (Zn4), an O that was chosen at random, apart from its cell's others", "charges": [{"charge": "+1", "start": {"it_is": "a fluoride ion", "its_anions": [{"atom": "F", "its_metals_(and_how_many_O_each_has)": "Zn at 1.95 Å (3 O), Zn at 1.97 Å (3 O)", "Bader_charge_e": -0.79}]}, "search": "18 relaxations at neighbouring places, 7 NEBs and 7 saddles, some of which may be the same", "hops": [{"hop": "F moves to another place", "its_move_Å": 3.24, "its_metals": {"kept": "Zn", "lost": "Zn", "gained": "Zn2"}, "from_its_site_at_the_start_and_the_end_Å": [0.3, 3.1], "an_O_ends_within_1_Å_of_where_it_was": false, "saddles_on_the_way": 3, "film's_change": {"furthest_move": "F by 3.24 Å", "move_over_0.5_Å": "1 F, 4 O and 2 Zn", "bonds_broken": "4 Zn–O", "bonds_made": "5 Zn–O"}, "saddle": {"its_unstable_mode_moves_most": "F", "its_anions": [{"atom": "F", "its_metals_(and_how_many_O_each_has)": "Zn at 1.89 Å (3 O), Zn at 1.91 Å (3 O)", "Bader_charge_e": -0.77}], "atoms_within_3.5_Å_of_the_moving_F_xyz": "F 0.00 0.00 0.00; Zn -1.53 -1.03 0.42; Zn 0.18 1.82 0.55; O 0.06 -2.52 -0.12; Zn 0.40 -1.78 -1.86; O 1.94 1.79 -0.20; O -2.53 0.70 0.52; O 1.31 -0.22 -2.41; Zn 2.87 0.15 -1.23; Zn 1.74 -2.52 0.77; O 0.34 2.02 2.42", "imaginary_wavenumber_cm⁻¹": 83}, "end": {"it_is": "a fluoride ion", "its_anions": [{"atom": "F", "its_metals_(and_how_many_O_each_has)": "Zn at 1.99 Å (3 O), Zn at 2.04 Å (3 O), Zn at 2.47 Å (3 O)", "Bader_charge_e": -0.78}]}, "end_over_the_start_eV": {"r²SCAN": 0.79, "HSE06": 0.85, "DD-PBE0": 0.89, "HISS": 1.02, "HSE06, relaxed": 0.85}, "barrier_eV": {"r²SCAN": 1.01, "HSE06": 1.04, "DD-PBE0": 1.05, "HISS": 1.1, "HSE06, relaxed": 1.04}, "barrier's_range_across_methods": {"eV": 0.09, "percent_of_their_mean": 8}, "zero-point_change_eV": 0.01, "rates": {"100 °C": {"prefactor_THz": 1.0, "log10_of_the_rate_per_second": {"r²SCAN": -1.6, "HSE06": -2.0, "DD-PBE0": -2.2, "HISS": -2.8, "HSE06, relaxed": -2.0}, "range_in_decades": 1.2}, "250 °C": {"prefactor_THz": 1.1, "log10_of_the_rate_per_second": {"r²SCAN": 2.3, "HSE06": 2.0, "DD-PBE0": 1.9, "HISS": 1.5, "HSE06, relaxed": 2.0}, "range_in_decades": 0.8}, "400 °C": {"prefactor_THz": 1.1, "log10_of_the_rate_per_second": {"r²SCAN": 4.5, "HSE06": 4.3, "DD-PBE0": 4.2, "HISS": 3.9, "HSE06, relaxed": 4.3}, "range_in_decades": 0.6}}}], "barriers_of_the_other_hops_that_were_found,_in_r²SCAN_at_the_lower_cutoff_eV": [1.93, 2.27]}], "note_on_the_runs": "A run of rough relaxations has up to four, with the time of all and the steps of the longest.", "run_times": ["rough r²SCAN relaxations of a search, in our DFT code, 5 runs (150 atoms): 204 to 1,736 s each on 4 vCPUs (AMD EPYC, Intel Xeon).", "rough r²SCAN bands, with their saddles and descents, in our DFT code, 7 runs (150 atoms): 290 to 1,983 s each on 4 vCPUs (AMD EPYC, Intel Xeon).", "r²SCAN saddle search and single point, in our DFT code (150 atoms): 311 s on 8 vCPUs (AMD EPYC 9755).", "single points in HSE06, DD-PBE0, HISS, with the search for lower states, in our DFT code, 2 runs (150 atoms): 611 to 1,710 s each on 16 vCPUs (AMD EPYC, Intel Xeon Platinum 8259CL).", "HSE06 saddle search and single point, in our DFT code (150 atoms): 692 s on 16 vCPUs (AMD EPYC 9755).", "r²SCAN relaxation and single point, in our DFT code (150 atoms): 420 s on 8 vCPUs (Intel Xeon).", "HSE06 relaxation and single point, in our DFT code (150 atoms): 357 s on 16 vCPUs (AMD EPYC).", "the whole cell's rough r²SCAN force constants, by finite differences, in our DFT code, 2 runs (150 atoms): 159 to 165 s each on one H100."]}